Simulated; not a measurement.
{"series": "Adsorption of the hydrogen halides on fluorinated anatase TiO₂(101), with 5.2 terminal F and 5.2 bridging F per nm², beyond DFT", "what_changes": "the halogen", "about": "These values are gathered from the members' own records, and the series may have further members that aren't given here. A pair of members is compared in the methods that have both. The methods disagree on it if two put it in opposite orders, each by more than any stated margin, and it's otherwise too close to tell if one is within that margin. Signs are counted likewise. A percentage is null where the mean size is within the margin. Agreement between methods doesn't show that they're right.", "quantities": [{"quantity": "adsorption energy, in eV", "methods_and_checks": ["Plane-wave PAW DFT, with one adsorbate in a periodic slab's cell. A learned potential proposed the poses, r²SCAN+rVV10 relaxed the best, and the other functionals took its lowest structure, which they relaxed again on metals and left as it was elsewhere, so another form may be lower in them. Each value is for the lowest structure found in which the adsorbate stays whole, counted from the clean slab and the free adsorbate, and is negative for binding. A member that reacted in every start, or in effect in its lowest structure, is missing. Reactions weren't searched for and no barrier was calculated, so a member with no remark on a lower product may be only metastable too. Members can also differ in their cell, as each one's coverage shows, and unlike surfaces in their slab's thickness and in how fully they're ended. The methods beyond DFT are single points on r²SCAN+rVV10's structures. The RPA takes the whole slab and PBEsol's orbitals, and rSE adds renormalised single excitations. A CCSD(T)-corrected value is RPA+rSE's on the slab, or failing that r²SCAN+rVV10's, plus CCSD(T)'s difference from it on a capped cluster."], "members": [{"member": "HF", "note": "0.9 per nm²; hydrogen-bonded; in r²SCAN+rVV10 its class is unchecked against measurements; in RPA+rSE its class is unchecked against measurements", "RPA+rSE": -0.25, "RPA": -0.16, "r²SCAN+rVV10": -0.26, "rev-vdW-DF2": -0.19, "RPBE-D3": -0.18, "HSE06-D3": -0.2, "ωB97M-V": -0.22}, {"member": "HCl", "note": "0.9 per nm²; hydrogen-bonded; in r²SCAN+rVV10 its class is unchecked against measurements; in RPA+rSE its class is unchecked against measurements", "RPA+rSE": -0.22, "RPA": -0.15, "r²SCAN+rVV10": -0.21, "rev-vdW-DF2": -0.17, "RPBE-D3": -0.19, "HSE06-D3": -0.24, "ωB97M-V": -0.2}], "agreement": {"margin": 0.05, "all methods": {"on_each_member's_sign": {"agree": 2, "disagree": 0}, "on_each_pair's_order": {"agree": 0, "disagree": 0, "too_close_to_tell": 1}}, "RPA against RPA+rSE": {"on_each_member's_sign": {"agree": 2, "disagree": 0}, "on_each_pair's_order": {"agree": 0, "disagree": 0, "too_close_to_tell": 1}, "mean_difference": 0.08, "mean_absolute_difference_as_percent_of_the_mean_size": 34.0, "mean_absolute_difference_in_changes_between_members_as_percent_of_their_mean_size": null}, "r²SCAN+rVV10 against RPA+rSE": {"on_each_member's_sign": {"agree": 2, "disagree": 0}, "on_each_pair's_order": {"agree": 0, "disagree": 0, "too_close_to_tell": 1}, "mean_difference": 0.0, "mean_absolute_difference_as_percent_of_the_mean_size": 4.3, "mean_absolute_difference_in_changes_between_members_as_percent_of_their_mean_size": null}, "rev-vdW-DF2 against RPA+rSE": {"on_each_member's_sign": {"agree": 2, "disagree": 0}, "on_each_pair's_order": {"agree": 0, "disagree": 0, "too_close_to_tell": 1}, "mean_difference": 0.055, "mean_absolute_difference_as_percent_of_the_mean_size": 23.4, "mean_absolute_difference_in_changes_between_members_as_percent_of_their_mean_size": null}, "RPBE-D3 against RPA+rSE": {"on_each_member's_sign": {"agree": 2, "disagree": 0}, "on_each_pair's_order": {"agree": 0, "disagree": 0, "too_close_to_tell": 1}, "mean_difference": 0.05, "mean_absolute_difference_as_percent_of_the_mean_size": 21.3, "mean_absolute_difference_in_changes_between_members_as_percent_of_their_mean_size": null}, "HSE06-D3 against RPA+rSE": {"on_each_member's_sign": {"agree": 2, "disagree": 0}, "on_each_pair's_order": {"agree": 0, "disagree": 0, "too_close_to_tell": 1}, "mean_difference": 0.015, "mean_absolute_difference_as_percent_of_the_mean_size": 14.9, "mean_absolute_difference_in_changes_between_members_as_percent_of_their_mean_size": null}, "ωB97M-V against RPA+rSE": {"on_each_member's_sign": {"agree": 2, "disagree": 0}, "on_each_pair's_order": {"agree": 0, "disagree": 0, "too_close_to_tell": 1}, "mean_difference": 0.025, "mean_absolute_difference_as_percent_of_the_mean_size": 10.6, "mean_absolute_difference_in_changes_between_members_as_percent_of_their_mean_size": null}}}]}